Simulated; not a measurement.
{"material": "Pnma LaYO₃(100) on Ia-3 Lu₂O₃(110)", "family": "junctions of semiconductors and insulators", "design": {"substrate": "Lu2O3", "film": "LaYO3", "fit": 1}, "method": "One abrupt interface between two stoichiometric slabs in vacuum, at 0 K, with the film strained to the substrate. Indices are on the axes of each space group's standard setting. Each crystal was relaxed beforehand in r²SCAN+rVV10 in VASP. The learned potential PET-MAD ranked its faces and endings, and with D3 chose the arrangement, and but for magnetic metals and some other magnets set the film's thinning and inner displacements and each slab's far face, which DFT holds as they are. r²SCAN+rVV10 in our DFT code (PAW, 480 eV, dipole correction) relaxed up to 6 Å on each side of the interface, and the same atoms of each slab alone, for up to three pairs of endings. The values are those of the pair with the highest work of separation less the cost of its two cuts, which is the potential's less what the bare slabs gain in DFT. Band edges are those of the unstrained bulk crystals in HSE06, plus any spin–orbit shift from r²SCAN in VASP, lined up by the atoms' potentials in each slab's middle, and followed to the interface along any field there.", "check_against_measurements": {"summary": "The valence offsets were compared with published measurements on 103 pairs, whatever face was measured, and the conduction offsets on 40, many of them derived from measured gaps. They were 0.91 and 0.93 eV off (root mean square). Half of the valence offsets were within 0.38 eV, but 19 missed by over 1 eV, and the worst by 3.9 eV. Sorted afterwards, those with a face that is said to be made neutral by a partly filled plane, or with a warning of a field, did no better than predicting no change, and those with a gap of over 6 eV were about 1.2 eV off. The work and the dipole are unchecked. About a fifth of the library was added after this comparison: most of its magnets, ordered alloys and semimetals, every crystal of over 24 atoms, and those with Pr, Nd or a noble gas.", "properties": {"valence offset": {"bar": "missed, with a mean error in a change of 0.92 eV, against a bar of 0.35 and 1.76 for predicting no change", "least_change_taken_as_resolved": "0.95 eV"}, "conduction offset": {"bar": "missed, with a mean error in a change of 0.70 eV, against a bar of 0.35 and 1.42 for predicting no change", "least_change_taken_as_resolved": "0.95 eV"}}}, "warnings": ["The 4f electrons of Lu are held in the core, as for a trivalent atom, by pslibrary's PAW files with an added f projector that was set by agreement with VASP.", "Only those faces of Lu₂O₃ that have small cells were tried, so it may have one of lower energy.", "Nothing tests how far the two crystals would react in time, or whether this interface could be grown. Other faces, endings or oxygen contents can give very different values."], "caution": "Some of these results are doubtful; see the notes after them.", "substrate": {"formula": "Lu2O3", "space_group": "Ia-3", "face": "(110)", "cells_in_the_ending": 1, "outer_planes_before_relaxing": "Lu₃O₃, LuO₃ at 0.4 Å, LuO₃ at 1.8 Å, Lu₃O₂ at 2.2 Å", "on_the_relaxed_bare_face": "each element's outermost atom lies at a depth of 0.0 Å for O and 0.1 Å for Lu", "hse06_gap_eV": 5.72, "r2scan_rvv10_gap_without_spin_orbit_coupling_eV": 4.64, "spin_orbit_coupling_included": true, "bare_ionisation_energy_eV": 6.01, "bare_electron_affinity_eV": 0.29}, "film": {"formula": "LaYO3", "space_group": "Pnma", "face": "(100)", "cells_in_the_ending": 1, "outer_planes_before_relaxing": "O₂, LaO at 0.8 Å, Y₂ at 1.2 Å, LaO at 1.5 Å", "on_the_relaxed_bare_face": "each element's outermost atom lies at a depth of 0.0 Å for O, 0.7 Å for La and 0.9 Å for Y", "note": "The lattice lengths are the unstrained crystal's, and the bare levels the strained film's.", "hse06_gap_eV": 6.36, "r2scan_rvv10_gap_without_spin_orbit_coupling_eV": 4.99, "spin_orbit_coupling_included": true, "bare_ionisation_energy_eV": 6.58, "bare_electron_affinity_eV": 0.23}, "fit": "3 cells of LaYO₃(100) on 2 of Lu₂O₃(110), with [01-1] along [001], in 148.3 Å² and 380 atoms; the film is strained by +0.8% and −1.5% in the plane and +0.4% along its normal", "values": {"valence_offset_eV": 0.06, "conduction_offset_eV": 0.7, "work_of_separation_J_per_m2": 1.58, "shortest_distance_across_A": 2.05, "interface_dipole_eV": 0.64, "alignment": "between types I and II, as the two valence edges are nearly level"}, "standard_errors": {"work_of_separation_J_per_m2": 0.01, "valence_offset_eV": 0.28, "conduction_offset_eV": 0.28, "interface_dipole_eV": 0.38}, "definitions": {"valence_offset_eV": "The film's valence edge less the substrate's.", "conduction_offset_eV": "The film's conduction edge less the substrate's.", "work_of_separation_J_per_m2": "The energy to part the interface into two relaxed slabs, with the film still strained.", "shortest_distance_across_A": "The shortest distance between an atom of the substrate and one of the film.", "interface_dipole_eV": "How far joining raises the film's levels against the substrate's, from where a common vacuum level puts them.", "standard_errors": "Rough allowances for tied endings, a field in a slab, charge in r²SCAN's bands or a semimetal's gap on the k-mesh. They aren't statistical, and leave out the method's own error."}, "search": ["the learned potential PET-MAD, with D3's dispersion, relaxed 64 placings of 2 pairs of endings, and has a work of separation of 1.66 J/m² for this one", "Lu₂O₃ ends, before relaxing and in one cell of its face, in Lu₃O₃, LuO₃ at 0.4 Å, LuO₃ at 1.8 Å, Lu₃O₂ at 2.2 Å", "LaYO₃ ends, before relaxing and in one cell of its face, in O₂, LaO at 0.8 Å, Y₂ at 1.2 Å, LaO at 1.5 Å"], "other_endings": ["in the same DFT with Lu₂O₃ ending in LuO₃, Lu₃O₂ at 0.4 Å, O at 0.6 Å, Lu₃O₃ at 2.0 Å, which ranks 0.01 J/m² behind: valence offset −0.50 eV, conduction offset +0.14 eV, dipole −0.13 eV and work of separation 1.57 J/m², with a bare ionisation energy of 6.21 eV for Lu₂O₃ and O–Lu nearest across (its joined cell's furthest atom, of O, moved 2.11 Å; less sure, for a rearranged joined cell)", "another pair of endings ties with the first, in this ranking or in the potential's alone, so its values could have come first"], "bonding": "shortest distance across 2.05 Å (O–Lu, the film's atom first); contacts within 1.17 times their covalent radii and 0.7 Å of both atoms' shortest: O–Lu 6.1 per nm² at 2.05–2.56 Å, Y–O 4.0 per nm² at 2.32–2.65 Å, La–O 4.0 per nm² at 2.37–2.88 Å, Y–Lu 1.3 per nm² at 2.88–3.22 Å", "structure": {"cell_A": [[5.912, 8.36, 0.0], [-11.824, 8.36, 0.0], [0.0, 0.0, 50.4]], "symbols": "O Lu O O Lu Lu O O Lu O Lu O O O Lu Lu O O O Lu O Lu O O Lu Lu O O Lu O Lu O O O Lu Lu O O O Lu O Lu O O Lu Lu O O Lu O Lu O O O Lu Lu O O O Lu O Lu O O Lu Lu O O Lu O Lu O O O Lu Lu O O O Lu O Lu O O Lu Lu O O Lu O Lu O O O Lu Lu O O O Lu O Lu O O Lu Lu O O Lu O Lu O O O Lu Lu O O O Lu O Lu O O Lu Lu O O Lu O Lu O O O Lu Lu O O O Lu O Lu O O Lu Lu O O Lu O Lu O O O Lu Lu O O O Lu O Lu O O Lu Lu O O Lu O Lu O O O Lu Lu O O O Lu O Lu O O Lu Lu O O Lu O Lu O O O Lu Lu O O O Lu O O O La Y Y La O O O O O O La Y Y La O O O O O O La Y Y La O O O O O O La Y Y La O O O O O O La Y Y La O O O O O O La Y Y La O O O O O O La Y Y La O O O O O O La Y Y La O O O O O O La Y Y La O O O O O O La Y Y La O O O O O O La Y Y La O O O O O O La Y Y La O O O O O O La Y Y La O O O O O O La Y Y La O O O O O O La Y Y La O O O O O O La Y Y La O O O O O O La Y Y La O O O O O O La Y Y La O O O", "substrate_atoms": 200, "positions_from_the_learned_potential_A": [[0.83, 4.13, 7.53], [-7.64, 8.57, 7.76], [-8.11, 10.65, 7.61], [-5.39, 14.08, 7.75], [1.49, 2.15, 7.93], [4.46, 6.32, 7.97], [2.37, 6.75, 7.77], [-3.62, 10.23, 8.12], [-1.2, 4.03, 8.11], [-9.64, 8.37, 8.15], [1.67, 5.17, 9.2], [5.08, 7.59, 9.48], [-6.75, 9.13, 9.54], [-7.91, 13.41, 9.51], [-7.57, 11.25, 9.61], [-1.66, 7.02, 9.53], [-5.45, 11.64, 9.78], [2.0, 3.0, 9.81], [-0.44, 5.22, 9.77], [-4.6, 9.59, 9.87], [-0.72, 8.26, 11.13], [4.23, 6.41, 11.26], [1.97, 6.21, 11.21], [-0.43, 2.23, 11.4], [-4.42, 12.55, 11.47], [-7.4, 8.36, 11.49], [-5.46, 14.49, 11.55], [-7.89, 10.52, 11.71], [-10.14, 10.32, 11.7], [-5.19, 8.43, 11.81], [-1.28, 7.18, 13.06], [-5.46, 11.49, 13.14], [-7.9, 13.77, 13.14], [-0.45, 5.08, 13.22], [1.67, 5.5, 13.3], [-4.24, 9.68, 13.3], [1.98, 3.36, 13.38], [0.83, 7.59, 13.46], [-10.99, 9.13, 13.46], [-7.59, 11.63, 13.54], [3.79, 8.36, 14.79], [-4.63, 12.68, 14.87], [-2.25, 6.5, 14.87], [-8.16, 10.13, 15.02], [4.43, 6.27, 15.11], [1.48, 2.09, 15.11], [-0.7, 2.41, 15.19], [2.25, 6.04, 15.34], [1.67, 8.22, 15.35], [-6.74, 12.55, 15.43], [-4.24, 9.27, 16.68], [2.12, 3.41, 16.76], [-0.83, 4.95, 16.76], [-10.85, 9.18, 16.84], [-1.67, 7.04, 16.92], [-7.59, 11.22, 16.92], [0.45, 7.46, 17.0], [4.94, 7.13, 17.08], [-6.36, 9.41, 17.08], [1.28, 5.36, 17.16], [-6.62, 12.45, 18.41], [1.28, 2.23, 18.49], [-3.93, 10.41, 18.49], [2.51, 6.41, 18.64], [-7.39, 8.36, 18.73], [-1.48, 4.18, 18.73], [-8.42, 10.31, 18.81], [-1.98, 6.31, 18.96], [-7.19, 14.49, 18.97], [0.7, 4.27, 19.05], [-7.2, 11.35, 20.31], [0.43, 7.25, 20.32], [-10.84, 9.68, 20.49], [-6.37, 9.26, 20.55], [-4.24, 9.63, 20.5], [1.66, 5.43, 20.56], [4.97, 7.56, 20.65], [-5.06, 11.77, 20.71], [-8.0, 13.31, 20.73], [-1.68, 7.4, 20.76], [0.64, 4.3, 22.19], [-7.64, 8.56, 22.25], [-8.23, 10.8, 22.13], [-4.98, 14.26, 22.32], [1.43, 2.17, 22.56], [4.45, 6.31, 22.4], [2.27, 6.56, 22.33], [-3.65, 10.16, 22.52], [-1.43, 4.05, 22.88], [-9.69, 8.42, 22.81], [1.53, 5.38, 23.97], [-6.39, 15.95, 23.74], [-7.05, 9.44, 24.22], [3.76, 5.35, 24.27], [-7.56, 11.61, 24.11], [-1.82, 7.25, 24.06], [-5.34, 11.73, 24.12], [2.05, 3.26, 24.39], [-0.77, 5.44, 24.51], [-4.96, 9.51, 24.12], [-2.13, 12.49, 7.53], [1.23, 8.57, 7.76], [0.76, 10.65, 7.61], [-2.43, 5.72, 7.75], [-1.47, 10.51, 7.93], [-4.41, 6.32, 7.97], [-6.49, 6.75, 7.77], [-0.66, 1.87, 8.12], [-4.16, 12.39, 8.11], [-0.77, 8.37, 8.15], [-7.2, 5.17, 9.2], [-3.79, 7.59, 9.48], [2.12, 9.13, 9.54], [-4.96, 5.05, 9.51], [1.3, 11.25, 9.61], [-4.62, 15.38, 9.53], [-2.5, 3.28, 9.78], [-0.96, 11.36, 9.81], [-3.39, 13.58, 9.77], [-1.64, 1.23, 9.87], [-9.59, 8.26, 11.13], [-4.64, 6.41, 11.26], [-6.9, 6.21, 11.21], [-3.39, 10.59, 11.4], [-1.47, 4.19, 11.47], [1.47, 8.36, 11.49], [-2.51, 6.13, 11.55], [0.98, 10.52, 11.71], [-1.27, 10.32, 11.7], [3.67, 8.43, 11.81], [-4.24, 15.54, 13.06], [-2.51, 3.13, 13.14], [-4.94, 5.41, 13.14], [-3.4, 13.44, 13.22], [-7.19, 5.5, 13.3], [-1.28, 1.32, 13.3], [-0.97, 11.72, 13.38], [-8.04, 7.59, 13.46], [-2.12, 9.13, 13.46], [-4.63, 3.27, 13.54], [-5.08, 8.36, 14.79], [-1.67, 4.32, 14.87], [-5.21, 14.86, 14.87], [0.7, 10.13, 15.02], [-4.43, 6.27, 15.11], [-1.48, 10.45, 15.11], [-3.66, 10.77, 15.19], [-6.62, 6.04, 15.34], [-7.19, 8.22, 15.35], [-3.79, 4.18, 15.43], [-1.28, 0.91, 16.68], [-0.83, 11.77, 16.76], [-3.79, 13.31, 16.76], [-1.98, 9.18, 16.84], [-4.63, 15.4, 16.92], [1.28, 11.22, 16.92], [-8.42, 7.46, 17.0], [-3.93, 7.13, 17.08], [2.51, 9.41, 17.08], [-7.59, 5.36, 17.16], [-3.66, 4.09, 18.41], [-1.67, 10.59, 18.49], [-0.97, 2.05, 18.49], [-6.36, 6.41, 18.64], [1.48, 8.36, 18.73], [-4.43, 12.54, 18.73], [0.45, 10.31, 18.81], [-4.94, 14.68, 18.96], [-4.24, 6.13, 18.97], [-2.25, 12.63, 19.05], [-4.24, 3.02, 20.31], [-8.41, 7.35, 20.45], [-1.97, 9.53, 20.36], [2.55, 9.27, 20.39], [-1.26, 1.39, 20.61], [-7.19, 5.54, 20.58], [-3.94, 7.5, 20.64], [-2.14, 3.47, 20.8], [-5.11, 4.96, 20.72], [-10.54, 7.51, 20.83], [-1.99, 12.54, 22.14], [1.34, 8.44, 21.96], [0.68, 10.57, 22.04], [-2.29, 5.99, 22.32], [-1.45, 10.4, 22.35], [-4.45, 6.2, 22.46], [-6.6, 6.63, 22.59], [-0.77, 1.95, 22.7], [-4.12, 12.34, 22.51], [-0.76, 8.34, 22.68], [-6.89, 4.9, 24.01], [-3.9, 7.65, 24.11], [2.4, 8.93, 23.7], [-4.69, 4.51, 23.83], [1.35, 10.73, 24.12], [-4.45, 15.25, 24.19], [-2.53, 2.86, 25.01], [-1.05, 11.05, 24.41], [-2.94, 13.63, 24.88], [4.39, 9.21, 24.36], [3.6, 5.78, 42.87], [-8.22, 10.24, 42.87], [0.74, 3.83, 42.44], [-1.6, 8.01, 42.23], [-10.24, 10.2, 42.0], [1.59, 5.82, 42.0], [-7.37, 12.19, 41.91], [2.06, 8.01, 41.79], [-0.27, 6.52, 40.85], [-0.28, 9.5, 40.85], [2.5, 5.38, 40.12], [-9.34, 10.61, 40.11], [-0.75, 3.83, 39.45], [1.29, 8.02, 39.36], [-1.51, 1.75, 39.04], [-1.51, 5.91, 39.04], [1.49, 3.82, 38.67], [3.63, 8.01, 38.73], [0.27, 6.5, 37.84], [0.29, 9.54, 37.85], [3.25, 5.35, 37.14], [-8.59, 10.67, 37.14], [0.63, 3.83, 36.34], [-1.46, 8.01, 36.27], [-10.41, 10.1, 35.97], [1.41, 5.93, 35.97], [-7.54, 12.2, 35.66], [2.18, 8.02, 35.6], [-0.43, 6.48, 34.81], [-0.41, 9.53, 34.79], [2.54, 5.36, 34.09], [-9.29, 10.67, 34.09], [-0.77, 3.83, 33.29], [1.33, 8.02, 33.22], [-1.54, 1.74, 32.92], [-1.55, 5.92, 32.92], [1.49, 3.83, 32.61], [3.59, 8.01, 32.55], [0.27, 6.5, 31.74], [0.29, 9.54, 31.75], [3.25, 5.35, 31.04], [-8.59, 10.67, 31.05], [0.73, 3.83, 30.27], [-1.4, 8.07, 30.13], [-10.4, 10.07, 29.94], [1.5, 5.91, 29.83], [-7.55, 12.12, 29.51], [2.24, 8.05, 29.41], [-0.25, 6.62, 28.64], [-0.41, 9.6, 28.66], [2.82, 5.09, 28.15], [-9.2, 10.35, 28.02], [-0.58, 3.85, 27.47], [1.45, 8.12, 27.11], [-1.62, 1.96, 27.03], [-1.02, 5.82, 26.78], [1.59, 3.47, 26.69], [3.72, 8.17, 26.45], [1.33, 6.05, 26.03], [0.84, 10.08, 26.1], [-2.31, 14.14, 42.87], [-2.31, 10.24, 42.87], [-5.17, 12.19, 42.44], [4.32, 8.01, 42.23], [-4.32, 10.2, 42.0], [-4.32, 14.18, 42.0], [-1.46, 12.19, 41.91], [-9.76, 8.01, 41.79], [-6.19, 14.88, 40.85], [-0.28, 1.14, 40.85], [-3.42, 13.74, 40.12], [-3.43, 10.61, 40.11], [-6.67, 12.19, 39.45], [-10.53, 8.02, 39.36], [-7.42, 10.11, 39.04], [-7.43, 14.27, 39.04], [-4.43, 12.18, 38.67], [-8.19, 8.01, 38.73], [-5.64, 14.86, 37.84], [0.29, 1.18, 37.85], [-2.67, 13.72, 37.14], [-2.68, 10.67, 37.14], [-5.28, 12.19, 36.34], [4.45, 8.01, 36.27], [-4.5, 10.1, 35.97], [-4.5, 14.29, 35.97], [-1.63, 12.2, 35.66], [-9.64, 8.02, 35.6], [-6.34, 14.84, 34.81], [-0.41, 1.17, 34.79], [-3.37, 13.72, 34.09], [-3.38, 10.67, 34.09], [-6.68, 12.19, 33.29], [-10.5, 8.02, 33.22], [-7.46, 10.1, 32.92], [-7.46, 14.28, 32.92], [-4.42, 12.19, 32.61], [-8.23, 8.01, 32.55], [-5.64, 14.86, 31.74], [0.29, 1.18, 31.75], [-2.67, 13.72, 31.04], [-2.68, 10.67, 31.05], [-5.26, 12.16, 30.2], [4.46, 7.93, 30.19], [-4.46, 10.09, 29.74], [-4.51, 14.24, 29.88], [-1.68, 12.16, 29.5], [-9.69, 7.97, 29.59], [-6.38, 14.76, 28.65], [-0.46, 1.19, 28.8], [-3.38, 13.61, 28.07], [-3.15, 10.73, 27.95], [-7.26, 11.88, 26.35], [-10.79, 8.06, 27.31], [-7.33, 9.69, 26.76], [4.19, 5.94, 26.48], [-4.56, 12.29, 26.44], [-8.66, 7.95, 26.37], [-5.46, 14.49, 25.99], [0.19, 1.39, 25.87], [-2.31, 5.78, 42.87], [-2.31, 1.88, 42.87], [-5.17, 3.83, 42.44], [-7.51, 8.01, 42.23], [1.59, 10.2, 42.0], [-4.32, 5.82, 42.0], [-1.46, 3.83, 41.91], [-3.85, 8.01, 41.79], [-6.19, 6.52, 40.85], [-6.19, 9.5, 40.85], [-3.42, 5.38, 40.12], [2.49, 10.61, 40.11], [-0.75, 12.19, 39.45], [-4.62, 8.02, 39.36], [-1.51, 10.11, 39.04], [-7.43, 5.91, 39.04], [-4.43, 3.82, 38.67], [-2.28, 8.01, 38.73], [-5.64, 6.5, 37.84], [-5.62, 9.54, 37.85], [-2.67, 5.35, 37.14], [-2.68, 2.31, 37.14], [-5.28, 3.83, 36.34], [-7.37, 8.01, 36.27], [1.41, 10.1, 35.97], [-4.5, 5.93, 35.97], [-1.63, 3.84, 35.66], [-3.73, 8.02, 35.6], [-6.34, 6.48, 34.81], [-6.32, 9.53, 34.79], [-3.37, 5.36, 34.09], [2.53, 10.67, 34.09], [-0.77, 12.19, 33.29], [-4.58, 8.02, 33.22], [-1.54, 10.1, 32.92], [-7.46, 5.92, 32.92], [-4.42, 3.83, 32.61], [-2.32, 8.01, 32.55], [-5.64, 6.5, 31.74], [-5.62, 9.54, 31.75], [-2.67, 5.35, 31.04], [-2.68, 2.31, 31.05], [-5.25, 3.9, 30.22], [-7.41, 8.07, 30.21], [1.42, 10.17, 29.86], [-4.52, 5.99, 29.9], [-1.58, 3.85, 29.71], [-3.66, 8.01, 29.38], [-6.34, 6.61, 28.69], [-6.48, 9.75, 28.79], [-3.14, 5.63, 27.76], [-3.27, 2.69, 28.23], [-0.83, 12.29, 27.21], [-4.18, 7.67, 26.9], [-1.34, 10.22, 26.64], [-7.63, 6.07, 26.9], [-4.51, 4.11, 26.63], [-1.77, 7.94, 26.15], [-5.72, 6.13, 25.84], [-5.06, 9.69, 26.19]], "relaxed_positions_A": [[0.83, 4.13, 7.53], [-7.64, 8.57, 7.76], [-8.11, 10.65, 7.61], [-5.39, 14.08, 7.75], [1.49, 2.15, 7.93], [4.46, 6.32, 7.97], [2.37, 6.75, 7.77], [-3.62, 10.23, 8.12], [-1.2, 4.03, 8.11], [-9.64, 8.37, 8.15], [1.67, 5.17, 9.2], [5.08, 7.59, 9.48], [-6.75, 9.13, 9.54], [-7.91, 13.41, 9.51], [-7.57, 11.25, 9.61], [-1.66, 7.02, 9.53], [-5.45, 11.64, 9.78], [2.0, 3.0, 9.81], [-0.44, 5.22, 9.77], [-4.6, 9.59, 9.87], [-0.72, 8.26, 11.13], [4.23, 6.41, 11.26], [1.97, 6.21, 11.21], [-0.43, 2.23, 11.4], [-4.42, 12.55, 11.47], [-7.4, 8.36, 11.49], [-5.46, 14.49, 11.55], [-7.89, 10.52, 11.71], [-10.14, 10.32, 11.7], [-5.19, 8.43, 11.81], [-1.28, 7.18, 13.06], [-5.46, 11.49, 13.14], [-7.9, 13.77, 13.14], [-0.45, 5.08, 13.22], [1.67, 5.5, 13.3], [-4.24, 9.68, 13.3], [1.98, 3.36, 13.38], [0.83, 7.59, 13.46], [-10.99, 9.13, 13.46], [-7.59, 11.63, 13.54], [3.79, 8.36, 14.79], [-4.63, 12.68, 14.87], [-2.25, 6.5, 14.87], [-8.16, 10.13, 15.02], [4.43, 6.27, 15.11], [1.48, 2.09, 15.11], [-0.7, 2.41, 15.19], [2.25, 6.04, 15.34], [1.67, 8.22, 15.35], [-6.74, 12.55, 15.43], [-4.24, 9.27, 16.68], [2.12, 3.41, 16.76], [-0.83, 4.95, 16.76], [-10.85, 9.18, 16.84], [-1.67, 7.04, 16.92], [-7.59, 11.22, 16.92], [0.45, 7.46, 17.0], [4.94, 7.13, 17.08], [-6.36, 9.41, 17.08], [1.28, 5.36, 17.16], [-6.62, 12.45, 18.41], [1.28, 2.23, 18.49], [-3.93, 10.41, 18.49], [2.51, 6.41, 18.64], [-7.39, 8.36, 18.73], [-1.48, 4.18, 18.73], [-8.42, 10.31, 18.81], [-1.98, 6.31, 18.96], [-7.19, 14.49, 18.97], [0.7, 4.27, 19.05], [-7.19, 11.35, 20.29], [0.43, 7.26, 20.3], [-10.85, 9.66, 20.45], [-6.37, 9.27, 20.52], [-4.24, 9.64, 20.49], [1.67, 5.46, 20.52], [4.97, 7.56, 20.61], [-5.05, 11.76, 20.69], [-8.0, 13.31, 20.69], [-1.69, 7.42, 20.73], [0.66, 4.29, 22.14], [-7.66, 8.55, 22.19], [-8.24, 10.77, 22.07], [-5.0, 14.27, 22.27], [1.43, 2.16, 22.49], [4.45, 6.31, 22.35], [2.28, 6.57, 22.29], [-3.62, 10.19, 22.49], [-1.39, 4.06, 22.81], [-9.71, 8.42, 22.74], [1.56, 5.35, 23.88], [-6.43, 15.95, 23.69], [-7.06, 9.41, 24.13], [3.77, 5.3, 24.16], [-7.58, 11.58, 24.04], [-1.82, 7.24, 23.98], [-5.39, 11.69, 24.02], [2.05, 3.24, 24.3], [-0.73, 5.45, 24.42], [-4.99, 9.5, 24.02], [-2.13, 12.49, 7.53], [1.23, 8.57, 7.76], [0.76, 10.65, 7.61], [-2.43, 5.72, 7.75], [-1.47, 10.51, 7.93], [-4.41, 6.32, 7.97], [-6.49, 6.75, 7.77], [-0.66, 1.87, 8.12], [-4.16, 12.39, 8.11], [-0.77, 8.37, 8.15], [-7.2, 5.17, 9.2], [-3.79, 7.59, 9.48], [2.12, 9.13, 9.54], [-4.96, 5.05, 9.51], [1.3, 11.25, 9.61], [-4.62, 15.38, 9.53], [-2.5, 3.28, 9.78], [-0.96, 11.36, 9.81], [-3.39, 13.58, 9.77], [-1.64, 1.23, 9.87], [-9.59, 8.26, 11.13], [-4.64, 6.41, 11.26], [-6.9, 6.21, 11.21], [-3.39, 10.59, 11.4], [-1.47, 4.19, 11.47], [1.47, 8.36, 11.49], [-2.51, 6.13, 11.55], [0.98, 10.52, 11.71], [-1.27, 10.32, 11.7], [3.67, 8.43, 11.81], [-4.24, 15.54, 13.06], [-2.51, 3.13, 13.14], [-4.94, 5.41, 13.14], [-3.4, 13.44, 13.22], [-7.19, 5.5, 13.3], [-1.28, 1.32, 13.3], [-0.97, 11.72, 13.38], [-8.04, 7.59, 13.46], [-2.12, 9.13, 13.46], [-4.63, 3.27, 13.54], [-5.08, 8.36, 14.79], [-1.67, 4.32, 14.87], [-5.21, 14.86, 14.87], [0.7, 10.13, 15.02], [-4.43, 6.27, 15.11], [-1.48, 10.45, 15.11], [-3.66, 10.77, 15.19], [-6.62, 6.04, 15.34], [-7.19, 8.22, 15.35], [-3.79, 4.18, 15.43], [-1.28, 0.91, 16.68], [-0.83, 11.77, 16.76], [-3.79, 13.31, 16.76], [-1.98, 9.18, 16.84], [-4.63, 15.4, 16.92], [1.28, 11.22, 16.92], [-8.42, 7.46, 17.0], [-3.93, 7.13, 17.08], [2.51, 9.41, 17.08], [-7.59, 5.36, 17.16], [-3.66, 4.09, 18.41], [-1.67, 10.59, 18.49], [-0.97, 2.05, 18.49], [-6.36, 6.41, 18.64], [1.48, 8.36, 18.73], [-4.43, 12.54, 18.73], [0.45, 10.31, 18.81], [-4.94, 14.68, 18.96], [-4.24, 6.13, 18.97], [-2.25, 12.63, 19.05], [-4.23, 3.01, 20.29], [-8.42, 7.35, 20.41], [-1.99, 9.53, 20.34], [2.55, 9.28, 20.36], [-1.27, 1.38, 20.58], [-7.18, 5.54, 20.55], [-3.94, 7.51, 20.62], [-2.13, 3.46, 20.76], [-5.1, 4.96, 20.69], [-10.55, 7.5, 20.8], [-1.98, 12.53, 22.08], [1.33, 8.45, 21.94], [0.69, 10.56, 22.0], [-2.29, 5.98, 22.26], [-1.44, 10.42, 22.3], [-4.45, 6.19, 22.42], [-6.6, 6.63, 22.52], [-0.75, 1.96, 22.64], [-4.11, 12.36, 22.5], [-0.77, 8.36, 22.62], [-6.93, 4.9, 23.93], [-3.88, 7.65, 24.02], [2.39, 8.96, 23.65], [-4.76, 4.53, 23.79], [1.35, 10.76, 24.06], [-4.49, 15.26, 24.12], [-2.53, 2.89, 24.9], [-1.04, 11.07, 24.32], [-3.03, 13.58, 24.7], [4.38, 9.23, 24.29], [3.6, 5.78, 42.79], [-8.23, 10.23, 42.79], [0.74, 3.82, 42.36], [-1.6, 8.0, 42.15], [-10.24, 10.19, 41.92], [1.59, 5.81, 41.92], [-7.37, 12.19, 41.83], [2.06, 8.0, 41.71], [-0.28, 6.51, 40.77], [-0.28, 9.49, 40.77], [2.49, 5.37, 40.04], [-9.34, 10.61, 40.03], [-0.76, 3.82, 39.37], [1.29, 8.01, 39.28], [-1.52, 1.74, 38.96], [-1.52, 5.9, 38.96], [1.48, 3.81, 38.59], [3.63, 8.0, 38.65], [0.27, 6.49, 37.76], [0.29, 9.53, 37.77], [3.24, 5.35, 37.06], [-8.59, 10.67, 37.06], [0.63, 3.83, 36.26], [-1.46, 8.0, 36.19], [-10.41, 10.1, 35.89], [1.41, 5.92, 35.89], [-7.54, 12.2, 35.58], [2.18, 8.01, 35.52], [-0.43, 6.47, 34.73], [-0.41, 9.52, 34.71], [2.54, 5.35, 34.01], [-9.3, 10.66, 34.01], [-0.77, 3.82, 33.21], [1.33, 8.02, 33.14], [-1.55, 1.74, 32.84], [-1.55, 5.92, 32.84], [1.49, 3.82, 32.53], [3.59, 8.0, 32.47], [0.27, 6.49, 31.66], [0.29, 9.53, 31.67], [3.24, 5.35, 30.96], [-8.59, 10.67, 30.97], [0.74, 3.83, 30.17], [-1.4, 8.06, 30.06], [-10.4, 10.07, 29.85], [1.51, 5.9, 29.74], [-7.54, 12.12, 29.41], [2.24, 8.06, 29.32], [-0.25, 6.61, 28.55], [-0.41, 9.62, 28.58], [2.82, 5.08, 28.07], [-9.19, 10.31, 27.93], [-0.58, 3.84, 27.38], [1.44, 8.12, 27.01], [-1.64, 1.98, 26.95], [-1.02, 5.81, 26.69], [1.59, 3.44, 26.61], [3.71, 8.18, 26.36], [1.41, 6.03, 25.92], [0.84, 10.1, 26.02], [-2.31, 14.14, 42.79], [-2.31, 10.23, 42.79], [-5.17, 12.18, 42.36], [4.31, 8.0, 42.15], [-4.33, 10.19, 41.92], [-4.33, 14.17, 41.92], [-1.46, 12.19, 41.83], [-9.77, 8.0, 41.71], [-6.19, 14.88, 40.77], [-0.28, 1.13, 40.77], [-3.42, 13.73, 40.04], [-3.43, 10.61, 40.03], [-6.67, 12.18, 39.37], [-10.54, 8.01, 39.28], [-7.43, 10.1, 38.96], [-7.43, 14.26, 38.96], [-4.43, 12.17, 38.59], [-8.2, 8.0, 38.65], [-5.64, 14.85, 37.76], [0.29, 1.17, 37.77], [-2.67, 13.71, 37.06], [-2.68, 10.67, 37.06], [-5.28, 12.19, 36.26], [4.45, 8.0, 36.19], [-4.5, 10.1, 35.89], [-4.5, 14.28, 35.89], [-1.63, 12.2, 35.58], [-9.64, 8.01, 35.52], [-6.35, 14.83, 34.73], [-0.41, 1.16, 34.71], [-3.37, 13.71, 34.01], [-3.39, 10.66, 34.01], [-6.68, 12.19, 33.21], [-10.5, 8.02, 33.14], [-7.46, 10.1, 32.84], [-7.46, 14.28, 32.84], [-4.42, 12.18, 32.53], [-8.24, 8.0, 32.47], [-5.64, 14.85, 31.66], [0.29, 1.17, 31.67], [-2.67, 13.71, 30.96], [-2.68, 10.67, 30.97], [-5.26, 12.14, 30.1], [4.46, 7.92, 30.11], [-4.46, 10.09, 29.66], [-4.52, 14.22, 29.8], [-1.68, 12.16, 29.41], [-9.7, 7.96, 29.51], [-6.39, 14.74, 28.58], [-0.47, 1.2, 28.72], [-3.41, 13.59, 27.98], [-3.15, 10.7, 27.87], [-7.29, 11.84, 26.26], [-10.82, 8.05, 27.23], [-7.34, 9.64, 26.66], [4.15, 5.94, 26.37], [-4.59, 12.27, 26.35], [-8.7, 7.91, 26.24], [-5.5, 14.47, 25.9], [0.15, 1.39, 25.79], [-2.31, 5.78, 42.79], [-2.31, 1.87, 42.79], [-5.17, 3.82, 42.36], [-7.51, 8.0, 42.15], [1.58, 10.19, 41.92], [-4.33, 5.81, 41.92], [-1.46, 3.83, 41.83], [-3.86, 8.0, 41.71], [-6.19, 6.51, 40.77], [-6.19, 9.49, 40.77], [-3.42, 5.37, 40.04], [2.48, 10.61, 40.03], [-0.76, 12.18, 39.37], [-4.62, 8.01, 39.28], [-1.52, 10.1, 38.96], [-7.43, 5.9, 38.96], [-4.43, 3.81, 38.59], [-2.28, 8.0, 38.65], [-5.64, 6.49, 37.76], [-5.62, 9.53, 37.77], [-2.67, 5.35, 37.06], [-2.68, 2.31, 37.06], [-5.28, 3.83, 36.26], [-7.37, 8.0, 36.19], [1.41, 10.1, 35.89], [-4.5, 5.92, 35.89], [-1.63, 3.84, 35.58], [-3.73, 8.01, 35.52], [-6.35, 6.47, 34.73], [-6.32, 9.52, 34.71], [-3.37, 5.35, 34.01], [2.53, 10.66, 34.01], [-0.77, 12.19, 33.21], [-4.59, 8.02, 33.14], [-1.55, 10.1, 32.84], [-7.46, 5.92, 32.84], [-4.42, 3.82, 32.53], [-2.32, 8.0, 32.47], [-5.64, 6.49, 31.66], [-5.62, 9.53, 31.67], [-2.67, 5.35, 30.96], [-2.68, 2.31, 30.97], [-5.26, 3.89, 30.12], [-7.42, 8.06, 30.14], [1.42, 10.16, 29.78], [-4.53, 5.98, 29.82], [-1.56, 3.85, 29.64], [-3.67, 8.0, 29.32], [-6.37, 6.56, 28.64], [-6.45, 9.7, 28.67], [-3.12, 5.66, 27.65], [-3.28, 2.71, 28.16], [-0.86, 12.31, 27.08], [-4.16, 7.71, 26.83], [-1.34, 10.22, 26.54], [-7.64, 6.08, 26.84], [-4.53, 4.14, 26.56], [-1.74, 7.93, 26.05], [-5.74, 6.2, 25.79], [-5.05, 9.7, 26.07]], "largest_force_eV_per_A": 0.021}, "notes_on_the_results": {"known_limit": "Where our DFT code holds a lanthanide's 4f shell in the core, it uses pslibrary's PAW files with an added f projector. That projector was set by agreement with VASP, so a repeat in VASP isn't wholly independent. ", "warnings": ["The joined cell has rearranged, moving an atom of O in LaYO₃ by 1.3 Å, and another search could end elsewhere."]}, "run_times": ["structure search with the learned potential PET-MAD and D3 (380 atoms): 2,153 s on 16 vCPUs (AMD EPYC).", "r²SCAN+rVV10 potentials and edges of a bulk crystal in our DFT code (40 atoms): 13 s on 16 vCPUs (AMD EPYC).", "HSE06 band edges of a bulk crystal in our DFT code (40 atoms): 102 s on 60 vCPUs (AMD EPYC).", "r²SCAN+rVV10 potentials and edges of a bulk crystal in our DFT code (20 atoms): 8 s on 16 vCPUs (AMD EPYC).", "HSE06 band edges of a bulk crystal in our DFT code (20 atoms): 29 s on 60 vCPUs (AMD EPYC).", "r²SCAN+rVV10 relaxation of a slab in our DFT code, 4 runs (380 atoms): 4,642 to 7,309 s each on 60 vCPUs (Intel Xeon).", "r²SCAN+rVV10 single point of a slab in our DFT code, 2 runs (380 atoms): 1,162 to 1,609 s each on 60 vCPUs (Intel Xeon).", "r²SCAN+rVV10 relaxation of a slab in our DFT code, 2 runs (200 atoms): 2,475 to 2,761 s each on 16 vCPUs (AMD EPYC, Intel Xeon).", "r²SCAN+rVV10 single point of a slab in our DFT code, 2 runs (200 atoms): 447 to 839 s each on 16 vCPUs (AMD EPYC, Intel Xeon).", "r²SCAN+rVV10 relaxation of a slab in our DFT code (180 atoms): 274 s on 16 vCPUs (AMD EPYC).", "r²SCAN+rVV10 single point of a slab in our DFT code (180 atoms): 112 s on 16 vCPUs (AMD EPYC)."]}